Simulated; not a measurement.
{"material": "Fm-3m SrTe(100) on P2₁2₁2₁ BaSiO₃(001)", "family": "junctions of semiconductors and insulators", "design": {"substrate": "BaSiO3", "film": "SrTe", "fit": 1}, "method": "One abrupt interface between two stoichiometric slabs in vacuum, at 0 K, with the film strained to the substrate. Indices are on the axes of each space group's standard setting. Each crystal was relaxed beforehand in r²SCAN+rVV10 in VASP. The learned potential PET-MAD ranked its faces and endings, and with D3 chose the arrangement, and but for magnetic metals and some other magnets set the film's thinning and inner displacements and each slab's far face, which DFT holds as they are. r²SCAN+rVV10 in our DFT code (PAW, 480 eV, dipole correction) relaxed up to 6 Å on each side of the interface, and the same atoms of each slab alone, for up to three pairs of endings. The values are those of the pair with the highest work of separation less the cost of its two cuts, which is the potential's less what the bare slabs gain in DFT. Band edges are those of the unstrained bulk crystals in HSE06, plus any spin–orbit shift from r²SCAN in VASP, lined up by the atoms' potentials in each slab's middle, and followed to the interface along any field there.", "check_against_measurements": {"summary": "The valence offsets were compared with published measurements on 103 pairs, whatever face was measured, and the conduction offsets on 40, many of them derived from measured gaps. They were 0.91 and 0.93 eV off (root mean square). Half of the valence offsets were within 0.38 eV, but 19 missed by over 1 eV, and the worst by 3.9 eV. Sorted afterwards, those with a face that is said to be made neutral by a partly filled plane, or with a warning of a field, did no better than predicting no change, and those with a gap of over 6 eV were about 1.2 eV off. The work and the dipole are unchecked. About a fifth of the library was added after this comparison: most of its magnets, ordered alloys and semimetals, every crystal of over 24 atoms, and those with Pr, Nd or a noble gas.", "properties": {"valence offset": {"bar": "missed, with a mean error in a change of 0.92 eV, against a bar of 0.35 and 1.76 for predicting no change", "least_change_taken_as_resolved": "0.95 eV"}, "conduction offset": {"bar": "missed, with a mean error in a change of 0.70 eV, against a bar of 0.35 and 1.42 for predicting no change", "least_change_taken_as_resolved": "0.95 eV"}}}, "known_limit": "Our DFT code often warns that a k-mesh, which is shifted off Γ, lacks the crystal's symmetry. For 107 bulk crystals with that warning, the HSE06 gaps were within 0.1 eV of VASP's. Its effect on the slabs is untested.", "warnings": ["Nothing tests how far the two crystals would react in time, or whether this interface could be grown. Other faces, endings or oxygen contents can give very different values."], "caution": "Some of these results are doubtful; see the notes after them.", "substrate": {"formula": "BaSiO3", "space_group": "P2_12_12_1", "lattice_lengths_A": [4.569, 5.577, 12.419], "face": "(001)", "cells_in_the_ending": 1, "outer_planes_before_relaxing": "O, Ba at 0.3 Å, SiO at 1.0 Å, O at 1.5 Å", "on_the_relaxed_bare_face": "each element's outermost atom lies at a depth of 0.0 Å for O, 0.3 Å for Ba and 1.1 Å for Si", "hse06_gap_eV": 6.46, "r2scan_rvv10_gap_without_spin_orbit_coupling_eV": 5.34, "spin_orbit_coupling_included": true, "bare_ionisation_energy_eV": 6.37, "bare_electron_affinity_eV": -0.09}, "film": {"formula": "SrTe", "space_group": "Fm-3m", "lattice_lengths_A": [6.679, 6.679, 6.679], "face": "(100)", "cells_in_the_ending": 1, "outer_planes_before_relaxing": "SrTe, SrTe at 3.3 Å", "on_the_relaxed_bare_face": "each element's outermost atom lies at a depth of 0.0 Å for Te and 0.1 Å for Sr", "note": "The lattice lengths are the unstrained crystal's, and the bare levels the strained film's.", "hse06_gap_eV": 2.2, "r2scan_rvv10_gap_without_spin_orbit_coupling_eV": 2.1, "spin_orbit_coupling_included": true, "bare_ionisation_energy_eV": 4.59, "bare_electron_affinity_eV": 2.39}, "fit": "7 cells of SrTe(100) on 6 of BaSiO₃(001), with [013] along [210], in 152.9 Å² and 264 atoms; the film is strained by +1.4% and −3.5% in the plane and +0.5% along its normal", "values": {"valence_offset_eV": 3.19, "conduction_offset_eV": -1.07, "work_of_separation_J_per_m2": 0.48, "shortest_distance_across_A": 2.48, "interface_dipole_eV": 1.42, "alignment": "straddling (type I), with the lower conduction edge in SrTe and the higher valence edge in SrTe"}, "standard_errors": {}, "definitions": {"valence_offset_eV": "The film's valence edge less the substrate's.", "conduction_offset_eV": "The film's conduction edge less the substrate's.", "work_of_separation_J_per_m2": "The energy to part the interface into two relaxed slabs, with the film still strained.", "shortest_distance_across_A": "The shortest distance between an atom of the substrate and one of the film.", "interface_dipole_eV": "How far joining raises the film's levels against the substrate's, from where a common vacuum level puts them."}, "search": ["the learned potential PET-MAD, with D3's dispersion, relaxed 32 placings, and has a work of separation of 0.53 J/m² for this one", "BaSiO₃ ends, before relaxing and in one cell of its face, in O, Ba at 0.3 Å, SiO at 1.0 Å, O at 1.5 Å", "SrTe ends, before relaxing and in one cell of its face, in SrTe, SrTe at 3.3 Å"], "other_endings": [], "bonding": "shortest distance across 2.48 Å (Sr–O, the film's atom first); contacts within 1.17 times their covalent radii and 0.7 Å of both atoms' shortest: Sr–O 3.3 per nm² at 2.48–2.56 Å, Te–Ba 5.2 per nm² at 3.48–4.03 Å, Sr–Ba 1.3 per nm² at 3.73–3.76 Å", "structure": {"cell_A": [[9.139, 5.577, 0.0], [-9.139, 11.153, 0.0], [0.0, 0.0, 50.4]], "symbols": "O Ba O Si O O Si O Ba O O Ba O Si O O Si O Ba O O Ba O Si O O Si O Ba O O Ba O Si O O Si O Ba O O Ba O Si O O Si O Ba O O Ba O Si O O Si O Ba O O Ba O Si O O Si O Ba O O Ba O Si O O Si O Ba O O Ba O Si O O Si O Ba O O Ba O Si O O Si O Ba O O Ba O Si O O Si O Ba O O Ba O Si O O Si O Ba O O Ba O Si O O Si O Ba O O Ba O Si O O Si O Ba O O Ba O Si O O Si O Ba O O Ba O Si O O Si O Ba O O Ba O Si O O Si O Ba O O Ba O Si O O Si O Ba O Sr Te Sr Te Sr Te Sr Te Sr Te Sr Te Sr Te Sr Te Sr Te Sr Te Sr Te Sr Te Sr Te Sr Te Sr Te Sr Te Sr Te Sr Te Sr Te Sr Te Sr Te Sr Te Sr Te Sr Te Sr Te Sr Te Sr Te Sr Te Sr Te Sr Te Sr Te Sr Te Sr Te Sr Te Sr Te Sr Te Sr Te Sr Te Sr Te Sr Te Sr Te Sr Te", "substrate_atoms": 180, "positions_from_the_learned_potential_A": [[-1.1, 7.85, 7.16], [-3.31, 9.37, 7.45], [-1.1, 10.73, 7.95], [-0.8, 6.7, 8.22], [-3.73, 6.75, 8.6], [-1.44, 7.09, 9.73], [-3.07, 7.23, 10.05], [-3.36, 8.8, 10.23], [-1.02, 10.11, 10.9], [-3.41, 6.24, 11.25], [-1.16, 9.01, 13.28], [-3.52, 7.33, 13.61], [-1.17, 6.02, 14.19], [-1.47, 10.05, 14.46], [-3.09, 9.93, 14.83], [-0.81, 9.58, 15.92], [-3.76, 9.47, 16.28], [-3.46, 7.92, 16.55], [-1.23, 6.61, 17.14], [-3.44, 10.51, 17.46], [-1.15, 7.66, 19.7], [-3.29, 9.42, 19.87], [-0.66, 10.61, 20.81], [-0.75, 6.76, 20.96], [-3.82, 6.73, 21.19], [-1.59, 6.96, 22.39], [-3.2, 7.26, 22.66], [-3.31, 8.86, 22.7], [-0.61, 9.58, 23.28], [-3.73, 6.34, 23.86], [-1.1, 13.42, 7.16], [5.83, 3.79, 7.45], [8.04, 5.15, 7.95], [-0.8, 12.28, 8.22], [-3.73, 12.33, 8.6], [-1.44, 12.67, 9.73], [-3.07, 12.81, 10.05], [-3.36, 14.38, 10.23], [-1.02, 15.69, 10.9], [-3.41, 11.82, 11.25], [-1.16, 14.58, 13.28], [-3.52, 12.91, 13.61], [-1.17, 11.6, 14.19], [-1.47, 15.62, 14.46], [6.05, 4.36, 14.83], [-0.81, 15.16, 15.92], [5.38, 3.89, 16.28], [-3.46, 13.49, 16.55], [-1.23, 12.19, 17.14], [5.7, 4.94, 17.46], [-1.4, 12.99, 19.8], [5.81, 3.74, 19.76], [8.05, 5.14, 19.82], [-0.88, 12.19, 21.08], [-3.86, 11.97, 21.25], [-1.73, 12.23, 22.55], [-3.32, 12.71, 22.66], [-3.34, 14.31, 22.43], [-0.95, 15.24, 23.33], [-4.14, 12.22, 23.94], [3.47, 2.27, 7.16], [1.26, 3.79, 7.45], [3.47, 5.15, 7.95], [-5.37, 12.28, 8.22], [0.84, 1.17, 8.6], [-6.01, 12.67, 9.73], [1.5, 1.66, 10.05], [1.21, 3.23, 10.23], [3.54, 4.53, 10.9], [-7.98, 11.82, 11.25], [3.41, 3.43, 13.28], [1.05, 1.76, 13.61], [-5.74, 11.6, 14.19], [3.1, 4.47, 14.46], [1.48, 4.36, 14.83], [3.76, 4.01, 15.92], [0.81, 3.89, 16.28], [1.11, 2.34, 16.55], [-5.8, 12.19, 17.14], [1.13, 4.94, 17.46], [-5.47, 13.26, 19.46], [1.23, 3.69, 19.7], [3.23, 5.09, 20.43], [-5.37, 12.14, 20.6], [0.76, 1.24, 20.67], [-6.19, 12.68, 21.93], [1.33, 1.3, 22.24], [0.93, 2.67, 22.96], [3.4, 4.05, 23.12], [-7.97, 10.98, 22.81], [3.47, 7.85, 7.16], [1.26, 9.37, 7.45], [3.47, 10.73, 7.95], [3.77, 6.7, 8.22], [0.84, 6.75, 8.6], [3.13, 7.09, 9.73], [1.5, 7.23, 10.05], [1.21, 8.8, 10.23], [3.54, 10.11, 10.9], [1.16, 6.24, 11.25], [3.41, 9.01, 13.28], [1.05, 7.33, 13.61], [3.4, 6.02, 14.19], [3.1, 10.05, 14.46], [1.48, 9.93, 14.83], [3.76, 9.58, 15.92], [0.81, 9.47, 16.28], [1.11, 7.92, 16.55], [3.34, 6.61, 17.14], [1.13, 10.51, 17.46], [3.64, 7.67, 19.61], [1.36, 9.32, 19.71], [3.36, 10.73, 20.6], [3.79, 6.55, 20.76], [0.69, 7.43, 21.53], [3.16, 7.11, 22.19], [1.65, 7.01, 22.85], [1.64, 8.18, 23.94], [3.7, 9.85, 23.33], [1.28, 5.55, 23.33], [-5.67, 7.85, 7.16], [1.26, 14.95, 7.45], [-5.67, 10.73, 7.95], [-5.37, 6.7, 8.22], [0.84, 12.33, 8.6], [3.13, 12.67, 9.73], [1.5, 12.81, 10.05], [1.21, 14.38, 10.23], [-5.59, 10.11, 10.9], [1.16, 11.82, 11.25], [-5.73, 9.01, 13.28], [1.05, 12.91, 13.61], [3.4, 11.6, 14.19], [-6.04, 10.05, 14.46], [-7.66, 9.93, 14.83], [-5.38, 9.58, 15.92], [0.81, 15.05, 16.28], [1.11, 13.49, 16.55], [3.34, 12.19, 17.14], [-8.01, 10.51, 17.46], [-5.62, 7.65, 19.48], [1.23, 14.97, 19.75], [-5.74, 10.64, 20.18], [-5.42, 6.72, 20.76], [0.45, 13.07, 21.58], [2.98, 13.01, 22.07], [1.52, 12.69, 22.82], [1.38, 13.79, 23.98], [-5.6, 9.99, 23.31], [1.4, 11.14, 23.12], [-1.1, 2.27, 7.16], [5.83, 9.37, 7.45], [-1.1, 5.15, 7.95], [-0.8, 1.13, 8.22], [5.41, 6.75, 8.6], [7.7, 7.09, 9.73], [6.07, 7.23, 10.05], [5.77, 8.8, 10.23], [-1.02, 4.53, 10.9], [5.73, 6.24, 11.25], [-1.16, 3.43, 13.28], [5.62, 7.33, 13.61], [7.97, 6.02, 14.19], [-1.47, 4.47, 14.46], [-3.09, 4.36, 14.83], [-0.81, 4.01, 15.92], [5.38, 9.47, 16.28], [5.68, 7.92, 16.55], [7.91, 6.61, 17.14], [-3.44, 4.94, 17.46], [-1.34, 2.25, 19.52], [5.81, 9.43, 19.86], [-0.74, 5.17, 20.71], [8.26, 6.59, 20.44], [5.36, 6.31, 21.2], [7.73, 6.65, 22.01], [6.18, 6.91, 22.54], [5.92, 8.5, 22.55], [-1.03, 4.31, 23.29], [6.02, 6.0, 23.84], [-4.57, 9.46, 43.11], [-1.31, 10.26, 43.24], [-1.3, 10.26, 39.89], [-4.57, 9.47, 39.84], [-4.57, 9.46, 36.53], [-1.31, 10.26, 36.53], [-1.31, 10.26, 33.17], [-4.57, 9.46, 33.17], [-4.62, 9.46, 29.86], [-1.32, 10.28, 29.98], [-1.34, 10.34, 26.89], [-4.54, 9.49, 26.6], [0.65, 0.7, 43.11], [-5.23, 12.65, 43.24], [-5.22, 12.65, 39.89], [0.65, 0.7, 39.84], [0.65, 0.7, 36.53], [-5.23, 12.65, 36.53], [-5.23, 12.65, 33.17], [0.65, 0.7, 33.17], [0.67, 0.65, 29.72], [-5.2, 12.65, 29.8], [-4.99, 12.63, 26.25], [0.67, 0.64, 26.36], [5.87, 8.67, 43.11], [-0.01, 3.89, 43.24], [0.0, 3.89, 39.89], [5.87, 8.67, 39.84], [5.87, 8.67, 36.53], [-0.0, 3.89, 36.53], [-0.0, 3.89, 33.17], [5.87, 8.67, 33.17], [5.82, 8.69, 29.75], [-0.0, 3.87, 29.93], [0.07, 3.79, 26.79], [5.88, 8.82, 26.38], [1.95, 11.06, 43.11], [-3.92, 6.28, 43.24], [-3.92, 6.28, 39.89], [1.95, 11.06, 39.84], [1.95, 11.06, 36.53], [-3.92, 6.28, 36.53], [-3.92, 6.28, 33.17], [1.95, 11.06, 33.17], [2.0, 11.03, 29.82], [-3.92, 6.29, 29.84], [-3.93, 6.37, 26.31], [1.91, 10.93, 26.55], [-1.96, 13.45, 43.11], [1.3, 14.25, 43.24], [1.31, 14.25, 39.89], [-1.96, 13.45, 39.84], [-1.96, 13.45, 36.53], [1.3, 14.24, 36.53], [1.3, 14.24, 33.17], [-1.96, 13.45, 33.17], [-1.96, 13.52, 29.81], [1.3, 14.21, 29.86], [1.35, 14.11, 26.42], [-1.86, 13.57, 26.5], [3.26, 4.68, 43.11], [6.52, 5.48, 43.24], [6.53, 5.48, 39.89], [3.26, 4.69, 39.84], [3.26, 4.68, 36.53], [6.52, 5.48, 36.53], [6.52, 5.48, 33.17], [3.26, 4.68, 33.17], [3.31, 4.67, 29.83], [6.53, 5.54, 29.8], [6.4, 5.69, 26.25], [3.25, 4.62, 26.54], [-0.66, 7.07, 43.11], [2.6, 7.87, 43.24], [2.61, 7.87, 39.89], [-0.66, 7.08, 39.84], [-0.66, 7.07, 36.53], [2.61, 7.87, 36.53], [2.61, 7.87, 33.17], [-0.66, 7.07, 33.17], [-0.68, 7.06, 29.8], [2.57, 7.83, 29.81], [2.38, 7.77, 26.33], [-0.77, 7.06, 26.45]], "relaxed_positions_A": [[-1.1, 7.85, 7.16], [-3.31, 9.37, 7.45], [-1.1, 10.73, 7.95], [-0.8, 6.7, 8.22], [-3.73, 6.75, 8.6], [-1.44, 7.09, 9.73], [-3.07, 7.23, 10.05], [-3.36, 8.8, 10.23], [-1.02, 10.11, 10.9], [-3.41, 6.24, 11.25], [-1.16, 9.01, 13.28], [-3.52, 7.33, 13.61], [-1.17, 6.02, 14.19], [-1.47, 10.05, 14.46], [-3.09, 9.93, 14.83], [-0.81, 9.58, 15.92], [-3.76, 9.47, 16.28], [-3.46, 7.92, 16.55], [-1.23, 6.61, 17.14], [-3.44, 10.51, 17.46], [-1.14, 7.66, 19.67], [-3.27, 9.42, 19.88], [-0.69, 10.61, 20.79], [-0.75, 6.75, 20.93], [-3.81, 6.74, 21.16], [-1.58, 6.97, 22.37], [-3.2, 7.25, 22.64], [-3.32, 8.86, 22.68], [-0.63, 9.59, 23.3], [-3.72, 6.32, 23.83], [-1.1, 13.42, 7.16], [5.83, 3.79, 7.45], [8.04, 5.15, 7.95], [-0.8, 12.28, 8.22], [-3.73, 12.33, 8.6], [-1.44, 12.67, 9.73], [-3.07, 12.81, 10.05], [-3.36, 14.38, 10.23], [-1.02, 15.69, 10.9], [-3.41, 11.82, 11.25], [-1.16, 14.58, 13.28], [-3.52, 12.91, 13.61], [-1.17, 11.6, 14.19], [-1.47, 15.62, 14.46], [6.05, 4.36, 14.83], [-0.81, 15.16, 15.92], [5.38, 3.89, 16.28], [-3.46, 13.49, 16.55], [-1.23, 12.19, 17.14], [5.7, 4.94, 17.46], [-1.39, 13.01, 19.77], [5.82, 3.76, 19.77], [8.03, 5.16, 19.71], [-0.89, 12.19, 21.06], [-3.84, 11.96, 21.23], [-1.73, 12.26, 22.53], [-3.33, 12.71, 22.63], [-3.35, 14.3, 22.4], [-0.96, 15.23, 23.31], [-4.16, 12.22, 23.91], [3.47, 2.27, 7.16], [1.26, 3.79, 7.45], [3.47, 5.15, 7.95], [-5.37, 12.28, 8.22], [0.84, 1.17, 8.6], [-6.01, 12.67, 9.73], [1.5, 1.66, 10.05], [1.21, 3.23, 10.23], [3.54, 4.53, 10.9], [-7.98, 11.82, 11.25], [3.41, 3.43, 13.28], [1.05, 1.76, 13.61], [-5.74, 11.6, 14.19], [3.1, 4.47, 14.46], [1.48, 4.36, 14.83], [3.76, 4.01, 15.92], [0.81, 3.89, 16.28], [1.11, 2.34, 16.55], [-5.8, 12.19, 17.14], [1.13, 4.94, 17.46], [-5.44, 13.3, 19.44], [1.22, 3.7, 19.72], [3.24, 5.11, 20.38], [-5.34, 12.14, 20.54], [0.77, 1.2, 20.57], [-6.18, 12.62, 21.88], [1.33, 1.26, 22.15], [0.93, 2.65, 22.82], [3.38, 4.01, 23.1], [-7.98, 10.92, 22.69], [3.47, 7.85, 7.16], [1.26, 9.37, 7.45], [3.47, 10.73, 7.95], [3.77, 6.7, 8.22], [0.84, 6.75, 8.6], [3.13, 7.09, 9.73], [1.5, 7.23, 10.05], [1.21, 8.8, 10.23], [3.54, 10.11, 10.9], [1.16, 6.24, 11.25], [3.41, 9.01, 13.28], [1.05, 7.33, 13.61], [3.4, 6.02, 14.19], [3.1, 10.05, 14.46], [1.48, 9.93, 14.83], [3.76, 9.58, 15.92], [0.81, 9.47, 16.28], [1.11, 7.92, 16.55], [3.34, 6.61, 17.14], [1.13, 10.51, 17.46], [3.65, 7.69, 19.59], [1.36, 9.34, 19.75], [3.38, 10.74, 20.57], [3.8, 6.56, 20.73], [0.7, 7.4, 21.49], [3.17, 7.11, 22.17], [1.65, 6.99, 22.82], [1.63, 8.16, 23.92], [3.7, 9.83, 23.32], [1.29, 5.52, 23.27], [-5.67, 7.85, 7.16], [1.26, 14.95, 7.45], [-5.67, 10.73, 7.95], [-5.37, 6.7, 8.22], [0.84, 12.33, 8.6], [3.13, 12.67, 9.73], [1.5, 12.81, 10.05], [1.21, 14.38, 10.23], [-5.59, 10.11, 10.9], [1.16, 11.82, 11.25], [-5.73, 9.01, 13.28], [1.05, 12.91, 13.61], [3.4, 11.6, 14.19], [-6.04, 10.05, 14.46], [-7.66, 9.93, 14.83], [-5.38, 9.58, 15.92], [0.81, 15.05, 16.28], [1.11, 13.49, 16.55], [3.34, 12.19, 17.14], [-8.01, 10.51, 17.46], [-5.64, 7.66, 19.47], [1.24, 14.99, 19.77], [-5.7, 10.67, 20.04], [-5.42, 6.72, 20.74], [0.46, 13.05, 21.56], [2.99, 13.0, 22.06], [1.53, 12.66, 22.8], [1.38, 13.76, 23.97], [-5.6, 9.99, 23.31], [1.41, 11.1, 23.06], [-1.1, 2.27, 7.16], [5.83, 9.37, 7.45], [-1.1, 5.15, 7.95], [-0.8, 1.13, 8.22], [5.41, 6.75, 8.6], [7.7, 7.09, 9.73], [6.07, 7.23, 10.05], [5.77, 8.8, 10.23], [-1.02, 4.53, 10.9], [5.73, 6.24, 11.25], [-1.16, 3.43, 13.28], [5.62, 7.33, 13.61], [7.97, 6.02, 14.19], [-1.47, 4.47, 14.46], [-3.09, 4.36, 14.83], [-0.81, 4.01, 15.92], [5.38, 9.47, 16.28], [5.68, 7.92, 16.55], [7.91, 6.61, 17.14], [-3.44, 4.94, 17.46], [-1.33, 2.27, 19.49], [5.82, 9.45, 19.88], [-0.77, 5.17, 20.67], [8.26, 6.59, 20.38], [5.37, 6.31, 21.17], [7.75, 6.62, 21.95], [6.2, 6.9, 22.5], [5.95, 8.5, 22.52], [-1.01, 4.28, 23.27], [6.05, 5.98, 23.81], [-4.57, 9.47, 43.12], [-1.31, 10.27, 43.26], [-1.3, 10.27, 39.9], [-4.57, 9.47, 39.86], [-4.57, 9.47, 36.54], [-1.31, 10.27, 36.54], [-1.31, 10.27, 33.19], [-4.57, 9.47, 33.19], [-4.61, 9.46, 29.89], [-1.31, 10.29, 29.99], [-1.32, 10.34, 26.92], [-4.52, 9.49, 26.58], [0.65, 0.71, 43.12], [-5.23, 12.66, 43.26], [-5.22, 12.66, 39.9], [0.65, 0.71, 39.86], [0.65, 0.71, 36.54], [-5.22, 12.66, 36.54], [-5.22, 12.66, 33.19], [0.65, 0.71, 33.19], [0.68, 0.66, 29.74], [-5.2, 12.65, 29.78], [-4.98, 12.63, 26.26], [0.69, 0.66, 26.28], [5.87, 8.67, 43.12], [-0.0, 3.9, 43.26], [0.0, 3.9, 39.9], [5.87, 8.68, 39.86], [5.87, 8.67, 36.54], [-0.0, 3.89, 36.54], [-0.0, 3.89, 33.19], [5.87, 8.67, 33.19], [5.82, 8.69, 29.78], [-0.0, 3.87, 29.94], [0.06, 3.82, 26.82], [5.88, 8.82, 26.35], [1.96, 11.06, 43.12], [-3.92, 6.29, 43.26], [-3.91, 6.28, 39.9], [1.96, 11.07, 39.86], [1.96, 11.06, 36.54], [-3.92, 6.28, 36.54], [-3.92, 6.28, 33.19], [1.96, 11.06, 33.19], [2.01, 11.04, 29.85], [-3.91, 6.3, 29.82], [-3.92, 6.37, 26.31], [1.93, 10.94, 26.53], [-1.96, 13.45, 43.12], [1.3, 14.25, 43.26], [1.31, 14.25, 39.9], [-1.96, 13.46, 39.86], [-1.96, 13.45, 36.54], [1.3, 14.25, 36.54], [1.3, 14.25, 33.19], [-1.96, 13.45, 33.19], [-1.96, 13.53, 29.83], [1.3, 14.22, 29.84], [1.36, 14.12, 26.42], [-1.85, 13.56, 26.45], [3.26, 4.69, 43.12], [6.52, 5.49, 43.26], [6.53, 5.49, 39.9], [3.26, 4.69, 39.86], [3.26, 4.69, 36.54], [6.53, 5.49, 36.54], [6.53, 5.49, 33.19], [3.26, 4.69, 33.19], [3.32, 4.68, 29.86], [6.54, 5.54, 29.77], [6.4, 5.69, 26.24], [3.24, 4.62, 26.53], [-0.65, 7.08, 43.12], [2.61, 7.88, 43.26], [2.61, 7.88, 39.9], [-0.65, 7.08, 39.86], [-0.65, 7.08, 36.54], [2.61, 7.88, 36.54], [2.61, 7.88, 33.19], [-0.65, 7.08, 33.19], [-0.68, 7.07, 29.85], [2.58, 7.84, 29.79], [2.37, 7.76, 26.34], [-0.77, 7.07, 26.45]], "largest_force_eV_per_A": 0.054}, "notes_on_the_results": {"warnings": ["The joined cell has rearranged, moving an atom of O in BaSiO₃ by 1.4 Å, and another search could end elsewhere."]}, "run_times": ["structure search with the learned potential PET-MAD and D3 (264 atoms): 676 s on 16 vCPUs (AMD EPYC).", "r²SCAN+rVV10 potentials and edges of a bulk crystal in our DFT code, 2 runs (2 to 20 atoms): 7 to 14 s each on 16 vCPUs (AMD EPYC).", "HSE06 band edges of a bulk crystal in our DFT code, 2 runs (2 to 20 atoms): 7 to 12 s each on 16 vCPUs (AMD EPYC).", "r²SCAN+rVV10 relaxation of a slab in our DFT code, 3 runs (84 to 264 atoms): 68 to 1,959 s each on 16 vCPUs (Intel Xeon).", "r²SCAN+rVV10 single point of a slab in our DFT code, 3 runs (84 to 264 atoms): 39 to 272 s each on 16 vCPUs (AMD EPYC, Intel Xeon)."]}